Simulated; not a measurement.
{"material": "Pm-3m SmRh(111) on Pnma GeS(100)", "family": "metals on semiconductors and insulators", "design": {"substrate": "GeS", "film": "SmRh", "fit": 1}, "method": "One abrupt interface between two stoichiometric slabs in vacuum, at 0 K, with the film strained to the substrate. Indices are on the axes of each space group's standard setting. Each crystal was relaxed beforehand in r²SCAN+rVV10 in VASP. The learned potential PET-MAD ranked its faces and endings, and with D3 chose the arrangement, and but for magnetic metals and some other magnets set the film's thinning and inner displacements and each slab's far face, which DFT holds as they are. r²SCAN+rVV10 in our DFT code (PAW, 480 eV, dipole correction) relaxed up to 6 Å on each side of the interface, and the same atoms of each slab alone, for up to three pairs of endings. The values are those of the pair with the highest work of separation less the cost of its two cuts, which is the potential's less what the bare slabs gain in DFT. Band edges are those of the unstrained bulk crystals in HSE06, plus any spin–orbit shift from r²SCAN in VASP, lined up by the atoms' potentials in each slab's middle, and followed to the interface along any field there.", "check_against_measurements": {"summary": "The barriers were compared with published measurements on 249 pairs, whatever face was measured and with a pair's two barriers related by its measured gap, and were 0.45 eV off for electrons and 0.53 for holes (root mean square), with the largest misses on wide gaps. Their differences between two substrates under one metal beat predicting none, though for electrons only narrowly without the gaps of over 5 eV, but those between two metals on one substrate didn't: they were 0.44 eV off against 0.38, though 70% of those measured at 0.2 eV or more had the right sign. The works were compared with those of 62 pairs, mostly from liquid drops on ceramics or glass and then raised by 28% (the median by which the solid metals' calculated surface energies exceed their liquids' measured surface tensions), and were 0.76 J/m² too high on average, most of all on nitrides, SiC and diamond, and their differences were worse than predicting none (1.04 against 0.54 J/m²). The dipole is unchecked. Where two metals' barriers were calculated to differ by 0.65 eV or more, the measured difference was typically a third of that, so a ranking of metals is the calculation's, and may not hold in real contacts. The 25 electron barriers that were calculated at 0.6 eV or less, with 1.5 eV or more for holes, were 0.5 eV too low on average. About a fifth of the library was added after this comparison: most of its magnets, ordered alloys and semimetals, every crystal of over 24 atoms, and those with Pr, Nd or a noble gas. Eleven electron barriers with those metals, seven of them Cr's, were then 0.77 eV off, or 0.43 without Cr on BN, which was 2.2 eV too low. Three more were stopped unfinished.", "properties": {"electron barrier": {"bar": "missed, with an error in a change of substrate of 0.63 eV, against a bar of 0.40 and 1.31 for predicting no change", "least_change_taken_as_resolved": "0.65 eV"}, "hole barrier": {"bar": "missed, with an error in a change of substrate of 0.80 eV, against a bar of 0.40 and 1.71 for predicting no change", "least_change_taken_as_resolved": "0.8 eV"}}, "failed": {"a barrier's change between two metals on one substrate": "an error of 0.44 eV, against a bar of 0.40 and 0.38 for predicting no change", "work of separation": "an error in a change of 1.04 J/m², against a bar of 0.45 and 0.54 for predicting no change"}}, "known_limit": "Against measurements of liquid metals on crystals with a gap, this method's works of separation did worse than predicting no change. They are those of ideal, clean faces, and can be many times the measured ones, above all on diamond, SiC and nitrides. Where our DFT code holds a lanthanide's 4f shell in the core, it uses pslibrary's PAW files with an added f projector. That projector was set by agreement with VASP, so a repeat in VASP isn't wholly independent.", "warnings": ["The 4f electrons of Sm are held in the core, as for a trivalent atom, by pslibrary's PAW files with an added f projector that was set by agreement with VASP.", "Nothing tests how far the two crystals would react in time, or whether this interface could be grown. Other faces, endings or oxygen contents can give very different values."], "caution": "Some of these results are doubtful; see the notes after them.", "substrate": {"formula": "GeS", "space_group": "Pnma", "lattice_lengths_A": [10.519, 3.602, 4.409], "face": "(100)", "cells_in_the_ending": 1, "outer_planes_before_relaxing": "GeS, GeS at 2.5 Å", "on_the_relaxed_bare_face": "each element's outermost atom lies at a depth of 0.0 Å for Ge and 0.3 Å for S", "hse06_gap_eV": 1.69, "r2scan_rvv10_gap_without_spin_orbit_coupling_eV": 1.3, "spin_orbit_coupling_included": true, "bare_ionisation_energy_eV": 5.16, "bare_electron_affinity_eV": 3.47}, "film": {"formula": "SmRh", "space_group": "Pm-3m", "lattice_lengths_A": [3.468, 3.468, 3.468], "face": "(111)", "cells_in_the_ending": 1, "outer_planes_before_relaxing": "Rh, Sm at 1.0 Å, Rh at 2.0 Å", "on_the_relaxed_bare_face": "each element's outermost atom lies at a depth of 0.0 Å for Rh and 0.5 Å for Sm", "note": "The lattice lengths are the unstrained crystal's, and the bare levels the strained film's.", "bare_work_function_eV": 3.58}, "fit": "3 cells of SmRh(111) on 4 of GeS(100), with [11-2] along [021], in 63.5 Å² and 116 atoms; the film is strained by +3.8% and −2.1% in the plane and −0.6% along its normal", "values": {"electron_barrier_eV": 0.45, "hole_barrier_eV": 1.24, "work_of_separation_J_per_m2": 2.11, "shortest_distance_across_A": 2.4, "interface_dipole_eV": -0.34}, "standard_errors": {}, "definitions": {"electron_barrier_eV": "The substrate's conduction edge less the Fermi level.", "hole_barrier_eV": "The Fermi level less the substrate's valence edge.", "work_of_separation_J_per_m2": "The energy to part the interface into two relaxed slabs, with the film still strained.", "shortest_distance_across_A": "The shortest distance between an atom of the substrate and one of the film.", "interface_dipole_eV": "How far joining raises the film's levels against the substrate's, from where a common vacuum level puts them."}, "search": ["the learned potential PET-MAD, with D3's dispersion, relaxed 32 placings of 2 pairs of endings, and has a work of separation of 2.39 J/m² for this one", "GeS ends, before relaxing and in one cell of its face, in GeS, GeS at 2.5 Å", "SmRh ends, before relaxing and in one cell of its face, in Rh, Sm at 1.0 Å, Rh at 2.0 Å", "the potential has no spin, and was given Y in place of Sm"], "other_endings": ["in the same DFT with SmRh ending in Sm, Rh at 1.0 Å, Sm at 2.0 Å, which ranks 0.46 J/m² behind: electron barrier 0.93 eV, hole barrier 0.76 eV, dipole −1.78 eV and work of separation 1.69 J/m², with a bare work function of 2.62 eV for SmRh and Rh–Ge nearest across (its joined cell's furthest atom, of Ge, moved 1.74 Å; less sure, for a rearranged joined cell and the start of a reaction or of mixing)"], "bonding": "shortest distance across 2.40 Å (Rh–S, the film's atom first); contacts within 1.17 times their covalent radii and 0.7 Å of both atoms' shortest: Rh–S 6.3 per nm² at 2.40–2.51 Å, Rh–Ge 11.0 per nm² at 2.41–2.43 Å, Sm–S 6.3 per nm² at 2.84–3.02 Å, Sm–Ge 1.6 per nm² at 2.94 Å", "structure": {"cell_A": [[7.204, 4.409, 0.0], [-7.204, 4.409, 0.0], [0.0, 0.0, 50.4]], "symbols": "Ge S S Ge Ge S S Ge Ge S S Ge Ge S S Ge Ge S S Ge Ge S S Ge Ge S S Ge Ge S S Ge Ge S S Ge Ge S S Ge Ge S S Ge Ge S S Ge Ge S S Ge Ge S S Ge Ge S S Ge Ge S S Ge Ge S S Ge Ge S S Ge Ge S S Ge Ge S S Ge Sm Rh Sm Rh Sm Rh Sm Rh Sm Rh Sm Rh Sm Rh Sm Rh Sm Rh Sm Rh Sm Rh Sm Rh Sm Rh Sm Rh Sm Rh Sm Rh Sm Rh Sm Rh", "substrate_atoms": 80, "positions_from_the_learned_potential_A": [[-0.9, 7.06, 7.33], [4.5, 4.25, 7.64], [-0.9, 6.47, 9.67], [-2.7, 4.87, 9.97], [-0.9, 8.24, 12.7], [-2.7, 6.64, 12.99], [-0.9, 4.44, 15.06], [-2.7, 6.03, 15.36], [-0.9, 7.19, 17.95], [4.5, 4.38, 18.25], [-0.9, 6.58, 20.32], [-2.7, 4.99, 20.62], [-0.9, 8.24, 23.21], [-2.7, 6.64, 23.51], [-0.9, 4.44, 25.58], [-2.7, 6.03, 25.87], [-0.76, 7.14, 28.69], [4.63, 4.3, 28.87], [-0.97, 6.18, 31.1], [-2.47, 4.29, 31.26], [2.7, 2.65, 7.33], [0.9, 4.25, 7.64], [2.7, 2.06, 9.67], [-6.3, 4.87, 9.97], [2.7, 3.83, 12.7], [0.9, 2.24, 12.99], [-4.5, 4.44, 15.06], [0.9, 1.63, 15.36], [2.7, 2.78, 17.95], [0.9, 4.38, 18.25], [2.7, 2.17, 20.32], [0.9, 0.58, 20.62], [2.7, 3.83, 23.21], [0.9, 2.24, 23.51], [-4.5, 4.44, 25.58], [0.9, 1.63, 25.87], [2.79, 2.69, 28.44], [0.9, 4.28, 28.68], [2.8, 2.46, 30.88], [-6.3, 4.53, 32.22], [2.7, 7.06, 7.33], [-6.3, 4.25, 7.64], [2.7, 6.47, 9.67], [0.9, 4.87, 9.97], [-4.5, 3.83, 12.7], [0.9, 6.64, 12.99], [2.7, 4.44, 15.06], [0.9, 6.03, 15.36], [-4.5, 2.78, 17.95], [-6.3, 4.38, 18.25], [2.7, 6.58, 20.32], [0.9, 4.99, 20.62], [-4.5, 3.83, 23.21], [0.9, 6.64, 23.51], [2.7, 4.44, 25.58], [0.9, 6.03, 25.87], [2.56, 7.13, 28.68], [-6.3, 4.25, 29.36], [2.77, 6.18, 31.1], [0.9, 4.48, 30.98], [-0.9, 2.65, 7.33], [-2.7, 4.25, 7.64], [-0.9, 2.06, 9.67], [4.51, 4.87, 9.97], [-0.9, 3.83, 12.7], [-2.7, 2.24, 12.99], [6.3, 4.44, 15.06], [4.5, 6.03, 15.36], [-0.9, 2.78, 17.95], [-2.7, 4.38, 18.25], [-0.9, 2.17, 20.32], [4.5, 4.99, 20.62], [-0.9, 3.83, 23.21], [-2.7, 2.24, 23.51], [6.3, 4.44, 25.58], [4.5, 6.03, 25.87], [-1.0, 2.69, 28.44], [-2.83, 4.29, 28.87], [-0.99, 2.47, 30.87], [4.28, 4.29, 31.27], [-6.31, 4.76, 43.07], [0.9, 6.14, 42.08], [-1.5, 7.62, 41.2], [-6.3, 4.66, 40.33], [0.9, 6.12, 39.28], [-1.5, 7.58, 38.38], [-6.3, 4.66, 37.43], [0.9, 6.05, 36.35], [-1.46, 7.57, 35.54], [-6.3, 4.67, 34.63], [0.9, 5.99, 33.47], [-1.26, 7.82, 32.77], [3.3, 4.76, 43.07], [-3.9, 6.14, 42.08], [0.9, 3.21, 41.2], [3.3, 4.66, 40.33], [-3.9, 6.12, 39.28], [0.9, 3.17, 38.38], [3.3, 4.62, 37.37], [-3.92, 6.09, 36.39], [0.91, 3.12, 35.41], [3.34, 4.61, 34.56], [-3.77, 6.15, 33.47], [0.9, 2.63, 32.52], [-1.5, 4.76, 43.07], [-1.5, 1.73, 42.08], [-3.9, 3.21, 41.2], [-1.5, 4.66, 40.33], [-1.5, 1.71, 39.28], [-3.9, 3.17, 38.38], [-1.49, 4.62, 37.37], [-1.48, 1.68, 36.39], [-3.93, 3.16, 35.54], [-1.53, 4.6, 34.56], [-1.62, 1.75, 33.47], [-4.13, 3.41, 32.77]], "relaxed_positions_A": [[-0.9, 7.06, 7.33], [4.5, 4.25, 7.64], [-0.9, 6.47, 9.67], [-2.7, 4.87, 9.97], [-0.9, 8.24, 12.7], [-2.7, 6.64, 12.99], [-0.9, 4.44, 15.06], [-2.7, 6.03, 15.36], [-0.9, 7.19, 17.95], [4.5, 4.38, 18.25], [-0.9, 6.58, 20.32], [-2.7, 4.99, 20.62], [-0.9, 8.24, 23.21], [-2.7, 6.64, 23.51], [-0.9, 4.44, 25.58], [-2.7, 6.03, 25.87], [-0.77, 7.08, 28.6], [4.66, 4.29, 28.77], [-0.98, 6.16, 31.07], [-2.51, 4.3, 31.15], [2.7, 2.65, 7.33], [0.9, 4.25, 7.64], [2.7, 2.06, 9.67], [-6.3, 4.87, 9.97], [2.7, 3.83, 12.7], [0.9, 2.24, 12.99], [-4.5, 4.44, 15.06], [0.9, 1.63, 15.36], [2.7, 2.78, 17.95], [0.9, 4.38, 18.25], [2.7, 2.17, 20.32], [0.9, 0.58, 20.62], [2.7, 3.83, 23.21], [0.9, 2.24, 23.51], [-4.5, 4.44, 25.58], [0.9, 1.63, 25.87], [2.8, 2.74, 28.36], [0.9, 4.34, 28.64], [2.8, 2.47, 30.77], [-6.3, 4.51, 32.27], [2.7, 7.06, 7.33], [-6.3, 4.25, 7.64], [2.7, 6.47, 9.67], [0.9, 4.87, 9.97], [-4.5, 3.83, 12.7], [0.9, 6.64, 12.99], [2.7, 4.44, 15.06], [0.9, 6.03, 15.36], [-4.5, 2.78, 17.95], [-6.3, 4.38, 18.25], [2.7, 6.58, 20.32], [0.9, 4.99, 20.62], [-4.5, 3.83, 23.21], [0.9, 6.64, 23.51], [2.7, 4.44, 25.58], [0.9, 6.03, 25.87], [2.57, 7.08, 28.6], [-6.3, 4.19, 29.18], [2.78, 6.16, 31.07], [0.9, 4.44, 30.94], [-0.9, 2.65, 7.33], [-2.7, 4.25, 7.64], [-0.9, 2.06, 9.67], [4.51, 4.87, 9.97], [-0.9, 3.83, 12.7], [-2.7, 2.24, 12.99], [6.3, 4.44, 15.06], [4.5, 6.03, 15.36], [-0.9, 2.78, 17.95], [-2.7, 4.38, 18.25], [-0.9, 2.17, 20.32], [4.5, 4.99, 20.62], [-0.9, 3.83, 23.21], [-2.7, 2.24, 23.51], [6.3, 4.44, 25.58], [4.5, 6.03, 25.87], [-1.0, 2.74, 28.36], [-2.86, 4.29, 28.77], [-0.99, 2.47, 30.77], [4.31, 4.3, 31.15], [-6.31, 4.83, 43.28], [0.9, 6.21, 42.29], [-1.5, 7.69, 41.41], [-6.3, 4.73, 40.54], [0.9, 6.19, 39.49], [-1.5, 7.65, 38.59], [-6.3, 4.74, 37.55], [0.9, 6.16, 36.47], [-1.48, 7.63, 35.6], [-6.3, 4.72, 34.67], [0.9, 6.0, 33.43], [-1.25, 7.88, 32.72], [3.3, 4.83, 43.28], [-3.9, 6.21, 42.29], [0.9, 3.28, 41.41], [3.3, 4.73, 40.54], [-3.9, 6.19, 39.49], [0.9, 3.24, 38.59], [3.29, 4.69, 37.51], [-3.94, 6.15, 36.49], [0.9, 3.19, 35.44], [3.35, 4.68, 34.69], [-3.73, 6.21, 33.44], [0.9, 2.51, 32.41], [-1.5, 4.83, 43.28], [-1.5, 1.8, 42.29], [-3.9, 3.28, 41.41], [-1.5, 4.73, 40.54], [-1.5, 1.78, 39.49], [-3.9, 3.24, 38.59], [-1.48, 4.69, 37.51], [-1.45, 1.74, 36.49], [-3.92, 3.22, 35.6], [-1.54, 4.68, 34.69], [-1.67, 1.8, 33.44], [-4.15, 3.47, 32.72]], "largest_force_eV_per_A": 0.032}, "notes_on_the_results": {"warnings": ["The joined cell has rearranged, moving an atom of Ge in GeS by 1.2 Å, and another search could end elsewhere.", "The crystals have begun to react or mix, and the values include that. These atoms have lost at least half of their shortest bonds to their own crystal, and are bonded to the other: 1 Ge of GeS (from S to Rh).", "Alone, the slab of SmRh has rearranged, moving an atom of Rh by 1.3 Å. Its bare levels are that slab's, and the work is measured against it."]}, "run_times": ["structure search with the learned potential PET-MAD and D3 (116 atoms): 277 s on 16 vCPUs (AMD EPYC).", "r²SCAN+rVV10 potentials and edges of a bulk crystal in our DFT code (8 atoms): 6 s on 16 vCPUs (Intel Xeon).", "HSE06 band edges of a bulk crystal in our DFT code (8 atoms): 6 s on 16 vCPUs (AMD EPYC).", "r²SCAN+rVV10 relaxation of a slab in our DFT code, 5 runs (36 to 116 atoms): 50 to 620 s each on 16 vCPUs (AMD EPYC).", "r²SCAN+rVV10 single point of a slab in our DFT code, 5 runs (36 to 116 atoms): 32 to 323 s each on 16 vCPUs (AMD EPYC, Intel Xeon)."]}